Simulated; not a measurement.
{"formula": "Ga2(SeO3)3", "space_group": "P6_3/m", "property": "band gap", "method": {"name": "HSE06, without phonons or spin–orbit coupling, but for the values that name the coupling", "program": "dft"}, "notes": ["HSE06's band edges were sought on its k-mesh, at points where the ground state's bands lie at or near their edges, and where its own levels pointed to a narrower gap. So a place that symmetry doesn't fix is usually taken from those bands, and is only rough.", "Coordinates of k are in the reciprocal axes of the conventional cell."], "structure": {"cell": {"a": 8.782, "c": 7.409}, "sites": [["Ga", "4f", "1/3", "2/3", 0.0577], ["Se", "6h", 0.513, 0.0477, 0.25], ["O", "6h", 0.1598, 0.6569, 0.25], ["O", "12i", 0.141, 0.4824, 0.576]], "relaxed_in": "r²SCAN", "starting_structure": "a guess, made by putting other elements into another crystal's structure, and relaxing or resizing it with learned potentials"}, "values": {"band_gap_eV": 5.67, "gap_type": "indirect", "valence_top_at": "near k = (0, 0, 0.36)", "conduction_bottom_at": "Γ", "least_direct_gap_eV": 5.7, "least_direct_gap_at": "Γ", "band_gap_with_spin_orbit_eV": 5.66}, "ground_state": {"method": "r²SCAN", "program": "dft", "energy_above_hull_meV_per_atom": 0, "band_gap_eV": 4.64, "magnetic_order": "none"}, "notes_on_the_results": {"notes": ["The gap with spin–orbit coupling is HSE06's, less the 0.01 eV that the coupling takes from the gap in r²SCAN on this structure."], "on_the_method": {"known_error": "In our tests on crystals other than halides to which it gave 4 to 6 eV, HSE06 missed 14 measured band gaps by 0.4 eV on average, nearly always too narrow, and 28 edges of absorption by as much, either way."}}, "run_times": {"this_property": ["HSE06 single point with band energies (28 atoms, 3×3×3 k-mesh, bands at 6 k-points): 58 s on 16 vCPUs (AMD EPYC).", "r²SCAN+SOC single point with band energies (28 atoms, 3×3×3 k-mesh, with a search for the band edges over many further k-points): 19 s on 16 vCPUs (AMD EPYC).", "Together these used 21 vCPU-minutes.", "Of these, the runs added for a study of the band edges with spin–orbit coupling (methods run: r²SCAN+SOC) used 5.1 vCPU-minutes.", "A calculation may also rest on runs that weren't added for it."]}}